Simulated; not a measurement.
{"material": "P6₃/mmc C(0001) on R-3 CrCl₃(0001)", "family": "metals on semiconductors and insulators", "design": {"substrate": "CrCl3", "film": "C P6_3/mmc", "fit": 1}, "method": "One abrupt interface between two stoichiometric slabs in vacuum, at 0 K, with the film strained to the substrate. Indices are on the axes of each space group's standard setting. Each crystal was relaxed beforehand in r²SCAN+rVV10 in VASP. The learned potential PET-MAD ranked its faces and endings, and with D3 chose the arrangement, and but for magnetic metals and some other magnets set the film's thinning and inner displacements and each slab's far face, which DFT holds as they are. r²SCAN+rVV10 in our DFT code (PAW, 480 eV, dipole correction) relaxed up to 6 Å on each side of the interface, and the same atoms of each slab alone, for up to three pairs of endings. The values are those of the pair with the highest work of separation less the cost of its two cuts, which is the potential's less what the bare slabs gain in DFT. Band edges are those of the unstrained bulk crystals in HSE06, plus any spin–orbit shift from r²SCAN in VASP, lined up by the atoms' potentials in each slab's middle, and followed to the interface along any field there.", "check_against_measurements": {"summary": "The barriers were compared with published measurements on 249 pairs, whatever face was measured and with a pair's two barriers related by its measured gap, and were 0.45 eV off for electrons and 0.53 for holes (root mean square), with the largest misses on wide gaps. Their differences between two substrates under one metal beat predicting none, though for electrons only narrowly without the gaps of over 5 eV, but those between two metals on one substrate didn't: they were 0.44 eV off against 0.38, though 70% of those measured at 0.2 eV or more had the right sign. The works were compared with those of 62 pairs, mostly from liquid drops on ceramics or glass and then raised by 28% (the median by which the solid metals' calculated surface energies exceed their liquids' measured surface tensions), and were 0.76 J/m² too high on average, most of all on nitrides, SiC and diamond, and their differences were worse than predicting none (1.04 against 0.54 J/m²). The dipole is unchecked. Where two metals' barriers were calculated to differ by 0.65 eV or more, the measured difference was typically a third of that, so a ranking of metals is the calculation's, and may not hold in real contacts. The 25 electron barriers that were calculated at 0.6 eV or less, with 1.5 eV or more for holes, were 0.5 eV too low on average. About a fifth of the library was added after this comparison: most of its magnets, ordered alloys and semimetals, every crystal of over 24 atoms, and those with Pr, Nd or a noble gas. Eleven electron barriers with those metals, seven of them Cr's, were then 0.77 eV off, or 0.43 without Cr on BN, which was 2.2 eV too low. Three more were stopped unfinished.", "properties": {"electron barrier": {"bar": "missed, with an error in a change of substrate of 0.63 eV, against a bar of 0.40 and 1.31 for predicting no change", "least_change_taken_as_resolved": "0.65 eV"}, "hole barrier": {"bar": "missed, with an error in a change of substrate of 0.80 eV, against a bar of 0.40 and 1.71 for predicting no change", "least_change_taken_as_resolved": "0.8 eV"}}, "failed": {"a barrier's change between two metals on one substrate": "an error of 0.44 eV, against a bar of 0.40 and 0.38 for predicting no change", "work of separation": "an error in a change of 1.04 J/m², against a bar of 0.45 and 0.54 for predicting no change"}}, "known_limit": "Against measurements of liquid metals on crystals with a gap, this method's works of separation did worse than predicting no change. They are those of ideal, clean faces, and can be many times the measured ones, above all on diamond, SiC and nitrides. Our DFT code often warns that a k-mesh, which is shifted off Γ, lacks the crystal's symmetry. For 107 bulk crystals with that warning, the HSE06 gaps were within 0.1 eV of VASP's. Its effect on the slabs is untested.", "warnings": ["HSE06 can miss a magnet's gap by over 1 eV. It makes those of iron(III)'s and chromium(III)'s oxides too wide, and those of manganese(II)'s compounds too narrow.", "Nothing tests how far the two crystals would react in time, or whether this interface could be grown. Other faces, endings or oxygen contents can give very different values."], "caution": "Some of these results are doubtful; see the notes after them.", "substrate": {"formula": "CrCl3", "space_group": "R-3", "lattice_lengths_A": [5.952, 5.952, 17.203], "face": "(0001)", "cells_in_the_ending": 1, "outer_planes_before_relaxing": "Cl₃, Cr₂ at 1.3 Å, Cl₃ at 2.7 Å", "on_the_relaxed_bare_face": "each element's outermost atom lies at a depth of 0.0 Å for Cl and 1.3 Å for Cr", "hse06_gap_eV": 3.91, "r2scan_rvv10_gap_without_spin_orbit_coupling_eV": 2.43, "spin_orbit_coupling_included": false, "bare_ionisation_energy_eV": 8.34, "bare_electron_affinity_eV": 4.43}, "film": {"formula": "C", "space_group": "P6_3/mmc", "lattice_lengths_A": [2.456, 2.456, 6.64], "face": "(0001)", "cells_in_the_ending": 1, "outer_planes_before_relaxing": "C₂, C₂ at 3.3 Å", "note": "The lattice lengths are the unstrained crystal's, and the bare levels the strained film's.", "bare_work_function_eV": 4.04}, "fit": "19 cells of C(0001) on 3 of CrCl₃(0001), with [8-1-70] along [10-10], in 92.0 Å² and 248 atoms; the film is strained by −3.7% and −3.7% in the plane and −1.7% along its normal", "values": {"electron_barrier_eV": 0.64, "hole_barrier_eV": 3.28, "work_of_separation_J_per_m2": 0.29, "shortest_distance_across_A": 3.27, "interface_dipole_eV": -1.02}, "standard_errors": {"electron_barrier_eV": 0.12, "hole_barrier_eV": 0.12, "interface_dipole_eV": 0.12}, "definitions": {"electron_barrier_eV": "The substrate's conduction edge less the Fermi level.", "hole_barrier_eV": "The Fermi level less the substrate's valence edge.", "work_of_separation_J_per_m2": "The energy to part the interface into two relaxed slabs, with the film still strained.", "shortest_distance_across_A": "The shortest distance between an atom of the substrate and one of the film.", "interface_dipole_eV": "How far joining raises the film's levels against the substrate's, from where a common vacuum level puts them.", "standard_errors": "Rough allowances for tied endings, a field in a slab, charge in r²SCAN's bands or a semimetal's gap on the k-mesh. They aren't statistical, and leave out the method's own error."}, "search": ["the learned potential PET-MAD, with D3's dispersion, relaxed 32 placings, and has a work of separation of 0.24 J/m² for this one", "CrCl₃ ends, before relaxing and in one cell of its face, in Cl₃, Cr₂ at 1.3 Å, Cl₃ at 2.7 Å", "C ends, before relaxing and in one cell of its face, in C₂, C₂ at 3.3 Å", "the potential has no spin, and was given Al in place of Cr", "in the search, magnetic CrCl₃ kept its bulk's structure throughout"], "other_endings": [], "bonding": "shortest distance across 3.27 Å (C–Cl, the film's atom first); contacts within 1.17 times their covalent radii and 0.7 Å of both atoms' shortest: none", "magnetism": ["bulk CrCl₃ is ferromagnetic, with 3.0 µB on Cr and 3.0 µB for each formula unit, which came lowest from 8 collinear starts in VASP's r²SCAN before it was relaxed, though another nearly ties with it; longer and non-collinear orders weren't tried, and the real crystal's may differ", "in our DFT code's spheres, which differ from VASP's, its magnetic atoms nearest the interface have 2.7 µB on Cr, against 2.7 µB on Cr at the bare face; inside the slab they have 2.7 µB on Cr", "with spins started as in the bulk, the joined cell has 72.2 µB, and its parts 72.0"], "moments_of_the_structures_atoms_bohr_magnetons": [-0.01, -0.01, -0.01, 2.7, 2.7, -0.01, -0.01, -0.01, -0.01, -0.01, -0.01, 2.7, 2.7, -0.01, -0.01, -0.01, -0.01, -0.01, -0.01, 2.7, 2.7, -0.01, -0.01, -0.01, -0.01, -0.01, -0.01, 2.73, 2.71, -0.01, -0.01, -0.01, -0.01, -0.01, -0.01, 2.7, 2.7, -0.01, -0.01, -0.01, -0.01, -0.01, -0.01, 2.7, 2.7, -0.01, -0.01, -0.01, -0.01, -0.01, -0.01, 2.7, 2.7, -0.01, -0.01, -0.01, -0.01, -0.01, -0.01, 2.72, 2.72, -0.01, -0.01, -0.01, -0.01, -0.01, -0.01, 2.7, 2.7, -0.01, -0.01, -0.01, -0.01, -0.01, -0.01, 2.7, 2.7, -0.01, -0.01, -0.01, -0.01, -0.01, -0.01, 2.7, 2.7, -0.01, -0.01, -0.01, -0.01, -0.01, -0.01, 2.71, 2.71, -0.01, -0.01, -0.01, 0.0, 0.0, 0.0, -0.0, 0.0, -0.0, 0.0, -0.0, 0.0, 0.0, 0.0, -0.0, 0.0, -0.0, -0.0, -0.0, 0.0, 0.0, 0.0, -0.0, 0.0, -0.0, -0.0, -0.0, 0.0, 0.0, 0.0, -0.0, 0.0, -0.0, -0.0, 0.0, 0.0, 0.0, 0.0, -0.0, -0.0, -0.0, -0.0, 0.0, -0.0, 0.0, 0.0, -0.0, 0.0, -0.0, -0.0, 0.0, 0.0, 0.0, 0.0, -0.0, 0.0, -0.0, 0.0, -0.0, 0.0, 0.0, 0.0, -0.0, 0.0, -0.0, -0.0, 0.0, -0.0, 0.0, 0.0, -0.0, 0.0, -0.0, -0.0, 0.0, -0.0, 0.0, 0.0, -0.0, -0.0, -0.0, -0.0, -0.0, 0.0, 0.0, 0.0, -0.0, 0.0, -0.0, -0.0, -0.0, 0.0, 0.0, 0.0, -0.0, 0.0, -0.0, -0.0, -0.0, 0.0, 0.0, 0.0, -0.0, 0.0, -0.0, -0.0, 0.0, 0.0, 0.0, 0.0, -0.0, 0.0, -0.0, -0.0, 0.0, -0.0, 0.0, 0.0, -0.0, 0.0, -0.0, -0.0, -0.0, -0.0, 0.0, 0.0, -0.0, 0.0, -0.0, -0.0, -0.0, 0.0, 0.0, 0.0, -0.0, 0.0, -0.0, -0.0, 0.0, 0.0, 0.0, 0.0, -0.0, 0.0, -0.0, -0.0, 0.0, 0.0, 0.0, 0.0, -0.0, 0.0, -0.0, -0.0, -0.0], "structure": {"cell_A": [[8.927, 5.154, 0.0], [-8.927, 5.154, 0.0], [0.0, 0.0, 48.0]], "symbols": "Cl Cl Cl Cr Cr Cl Cl Cl Cl Cl Cl Cr Cr Cl Cl Cl Cl Cl Cl Cr Cr Cl Cl Cl Cl Cl Cl Cr Cr Cl Cl Cl Cl Cl Cl Cr Cr Cl Cl Cl Cl Cl Cl Cr Cr Cl Cl Cl Cl Cl Cl Cr Cr Cl Cl Cl Cl Cl Cl Cr Cr Cl Cl Cl Cl Cl Cl Cr Cr Cl Cl Cl Cl Cl Cl Cr Cr Cl Cl Cl Cl Cl Cl Cr Cr Cl Cl Cl Cl Cl Cl Cr Cr Cl Cl Cl C C C C C C C C C C C C C C C C C C C C C C C C C C C C C C C C C C C C C C C C C C C C C C C C C C C C C C C C C C C C C C C C C C C C C C C C C C C C C C C C C C C C C C C C C C C C C C C C C C C C C C C C C C C C C C C C C C C C C C C C C C C C C C C C C C C C C C C C C C C C C C C C C C C C C C C C", "substrate_atoms": 96, "positions_from_the_learned_potential_A": [[-0.88, 8.59, 6.98], [1.93, 6.77, 6.98], [-1.05, 5.25, 6.98], [-0.0, 6.87, 8.31], [-8.93, 5.15, 8.31], [0.88, 8.59, 9.64], [1.05, 5.25, 9.64], [-1.92, 6.78, 9.64], [2.1, 6.88, 12.72], [-7.0, 5.06, 12.72], [-4.03, 3.53, 12.72], [2.98, 5.15, 14.04], [-5.95, 3.44, 14.05], [3.86, 6.87, 15.38], [1.05, 8.69, 15.38], [-4.9, 5.06, 15.38], [-0.88, 5.16, 18.45], [-1.05, 8.49, 18.45], [1.92, 6.97, 18.45], [-5.95, 3.44, 19.78], [0.0, 6.87, 19.78], [-5.07, 5.15, 21.11], [4.02, 6.97, 21.11], [1.05, 8.49, 21.11], [-0.88, 8.59, 24.18], [1.93, 6.77, 24.18], [-1.05, 5.25, 24.18], [-0.0, 6.87, 25.51], [-8.93, 5.15, 25.52], [0.88, 8.59, 26.85], [1.05, 5.25, 26.85], [-1.92, 6.78, 26.85], [2.1, 3.44, 6.98], [-4.02, 6.77, 6.98], [-7.0, 5.25, 6.98], [2.98, 1.72, 8.31], [2.98, 5.15, 8.31], [3.86, 3.43, 9.64], [-4.91, 5.25, 9.64], [1.05, 1.62, 9.64], [-3.86, 6.88, 12.72], [4.91, 5.06, 12.72], [-1.05, 8.69, 12.72], [-2.98, 5.15, 14.04], [-2.98, 8.59, 14.05], [-2.1, 6.87, 15.38], [4.02, 3.53, 15.38], [7.0, 5.06, 15.38], [-6.83, 5.16, 18.45], [1.93, 3.34, 18.45], [-4.03, 6.97, 18.45], [5.95, 3.44, 19.78], [-5.95, 6.87, 19.78], [6.83, 5.15, 21.11], [-1.93, 6.97, 21.11], [4.03, 3.34, 21.11], [2.1, 3.44, 24.18], [-4.02, 6.77, 24.18], [-7.0, 5.25, 24.18], [2.98, 1.72, 25.51], [2.98, 5.15, 25.52], [3.86, 3.43, 26.85], [-4.91, 5.25, 26.85], [1.05, 1.62, 26.85], [-3.86, 3.44, 6.98], [-1.05, 1.62, 6.98], [4.9, 5.25, 6.98], [-2.98, 1.72, 8.31], [-2.98, 5.15, 8.31], [-2.1, 3.43, 9.64], [7.0, 5.25, 9.64], [4.03, 6.78, 9.64], [-0.88, 1.72, 12.72], [-1.05, 5.06, 12.72], [1.92, 3.53, 12.72], [-0.0, 0.0, 14.04], [0.0, 3.44, 14.05], [0.88, 1.71, 15.38], [-1.93, 3.53, 15.38], [1.05, 5.06, 15.38], [5.07, 5.16, 18.45], [-4.02, 3.34, 18.45], [-1.05, 1.81, 18.45], [-0.0, 3.44, 19.78], [-2.98, 1.72, 19.78], [0.88, 5.15, 21.11], [1.05, 1.82, 21.11], [-1.92, 3.34, 21.11], [-3.86, 3.44, 24.18], [-1.05, 1.62, 24.18], [4.9, 5.25, 24.18], [-2.98, 1.72, 25.51], [-2.98, 5.15, 25.52], [-2.1, 3.43, 26.85], [7.0, 5.25, 26.85], [4.03, 6.78, 26.85], [2.86, 7.27, 41.02], [1.61, 7.81, 41.02], [2.89, 7.29, 37.49], [2.73, 8.64, 37.49], [2.89, 7.3, 34.0], [1.63, 7.84, 34.04], [2.66, 7.41, 30.42], [2.5, 8.76, 30.2], [-2.78, 4.56, 41.02], [-4.03, 5.1, 41.02], [-2.75, 4.57, 37.49], [-2.91, 5.93, 37.49], [-2.75, 4.59, 33.59], [-4.01, 5.13, 33.57], [-2.98, 4.71, 30.01], [-3.13, 6.06, 30.23], [-5.13, 4.29, 41.02], [-6.38, 4.83, 41.02], [-5.1, 4.3, 37.49], [-5.26, 5.66, 37.49], [-5.11, 4.3, 33.54], [-6.37, 4.84, 33.59], [-5.33, 4.42, 30.01], [-5.48, 5.79, 30.06], [1.45, 9.17, 41.02], [0.2, 9.71, 41.02], [1.48, 9.19, 37.49], [-7.61, 5.39, 37.49], [1.47, 9.19, 33.82], [0.22, 9.73, 33.9], [1.25, 9.31, 30.28], [-7.83, 5.51, 30.13], [0.51, 7.0, 41.02], [-0.74, 7.54, 41.02], [0.54, 7.02, 37.49], [0.38, 8.37, 37.49], [0.54, 7.02, 34.2], [-0.72, 7.56, 34.21], [0.31, 7.14, 30.59], [0.16, 8.5, 30.52], [-1.84, 6.73, 41.02], [-3.09, 7.27, 41.02], [-1.81, 6.74, 37.49], [-1.97, 8.1, 37.49], [-1.82, 6.74, 34.09], [-3.07, 7.28, 34.07], [-2.04, 6.86, 30.49], [-2.19, 8.22, 30.65], [-4.19, 6.46, 41.02], [-5.44, 7.0, 41.02], [-4.16, 6.47, 37.49], [4.61, 2.68, 37.49], [-4.16, 6.49, 33.78], [-5.42, 7.03, 33.79], [-4.39, 6.61, 30.24], [4.38, 2.79, 30.51], [-6.54, 6.19, 41.02], [1.14, 1.58, 41.02], [-6.51, 6.2, 37.49], [2.26, 2.4, 37.49], [-6.51, 6.21, 33.6], [1.16, 1.6, 33.63], [-6.73, 6.33, 30.09], [2.03, 2.53, 30.23], [0.04, 0.76, 41.02], [-1.21, 1.3, 41.02], [0.07, 0.78, 37.49], [-0.09, 2.13, 37.49], [0.06, 0.77, 33.71], [-1.2, 1.32, 33.74], [-0.16, 0.89, 30.16], [-0.32, 2.26, 30.06], [6.62, 5.64, 41.02], [5.37, 6.19, 41.02], [6.65, 5.66, 37.49], [-2.44, 1.86, 37.49], [6.64, 5.67, 34.0], [5.39, 6.22, 34.0], [6.42, 5.78, 30.42], [-2.67, 1.97, 30.15], [-0.9, 8.9, 41.02], [6.78, 4.29, 41.02], [-0.87, 8.91, 37.49], [7.9, 5.12, 37.49], [-0.87, 8.93, 34.15], [6.8, 4.32, 34.2], [-1.09, 9.05, 30.58], [7.68, 5.24, 30.4], [5.68, 3.47, 41.02], [4.43, 4.02, 41.02], [5.71, 3.49, 37.49], [5.55, 4.85, 37.49], [5.7, 3.49, 34.24], [4.44, 4.03, 34.24], [5.48, 3.61, 30.68], [5.33, 4.98, 30.64], [3.33, 3.2, 41.02], [2.08, 3.75, 41.02], [3.36, 3.22, 37.49], [3.2, 4.57, 37.49], [3.35, 3.21, 34.06], [2.1, 3.76, 34.03], [3.12, 3.33, 30.49], [2.97, 4.69, 30.64], [0.98, 2.93, 41.02], [-0.27, 3.47, 41.02], [1.01, 2.95, 37.49], [0.85, 4.3, 37.49], [1.01, 2.95, 33.77], [-0.25, 3.5, 33.72], [0.78, 3.07, 30.18], [0.63, 4.42, 30.36], [-1.37, 2.66, 41.02], [-2.62, 3.2, 41.02], [-1.34, 2.68, 37.49], [-1.5, 4.03, 37.49], [-1.35, 2.68, 33.61], [-2.6, 3.22, 33.57], [-1.57, 2.8, 30.03], [-1.72, 4.17, 30.05], [-3.72, 2.39, 41.02], [-4.97, 2.93, 41.02], [-3.69, 2.4, 37.49], [-3.85, 3.76, 37.49], [-3.7, 2.4, 33.72], [-4.95, 2.94, 33.72], [-3.92, 2.52, 30.14], [-4.07, 3.87, 29.98], [4.27, 5.37, 41.02], [3.02, 5.92, 41.02], [4.3, 5.39, 37.49], [4.14, 6.74, 37.49], [4.3, 5.4, 34.21], [3.04, 5.94, 34.2], [4.07, 5.52, 30.63], [3.92, 6.87, 30.41], [1.92, 5.1, 41.02], [0.67, 5.64, 41.02], [1.95, 5.12, 37.49], [1.79, 6.47, 37.49], [1.94, 5.11, 34.19], [0.68, 5.66, 34.15], [1.72, 5.23, 30.58], [1.57, 6.6, 30.59], [-0.43, 4.83, 41.02], [-1.68, 5.37, 41.02], [-0.4, 4.85, 37.49], [-0.56, 6.2, 37.49], [-0.41, 4.85, 33.91], [-1.66, 5.4, 33.85], [-0.63, 4.97, 30.29], [-0.79, 6.32, 30.49]], "relaxed_positions_A": [[-0.88, 8.59, 6.98], [1.93, 6.77, 6.98], [-1.05, 5.25, 6.98], [0.0, 6.87, 8.31], [-8.93, 5.15, 8.31], [0.88, 8.59, 9.64], [1.05, 5.25, 9.64], [-1.92, 6.78, 9.64], [2.1, 6.88, 12.72], [-7.0, 5.06, 12.72], [-4.03, 3.53, 12.72], [2.98, 5.15, 14.04], [-5.95, 3.44, 14.05], [3.86, 6.87, 15.38], [1.05, 8.69, 15.38], [-4.9, 5.06, 15.38], [-0.88, 5.16, 18.45], [-1.05, 8.49, 18.45], [1.92, 6.97, 18.45], [-5.95, 3.44, 19.78], [0.0, 6.87, 19.78], [-5.07, 5.15, 21.11], [4.02, 6.97, 21.11], [1.05, 8.49, 21.11], [-0.88, 8.59, 24.25], [1.93, 6.79, 24.27], [-1.04, 5.27, 24.24], [-0.01, 6.88, 25.6], [-8.94, 5.16, 25.57], [0.86, 8.61, 26.94], [1.05, 5.28, 26.95], [-1.94, 6.76, 26.92], [2.1, 3.44, 6.98], [-4.02, 6.77, 6.98], [-7.0, 5.25, 6.98], [2.98, 1.72, 8.31], [2.98, 5.15, 8.31], [3.86, 3.43, 9.64], [-4.91, 5.25, 9.64], [1.05, 1.62, 9.64], [-3.86, 6.88, 12.72], [4.91, 5.06, 12.72], [-1.05, 8.69, 12.72], [-2.98, 5.15, 14.04], [-2.98, 8.59, 14.05], [-2.1, 6.87, 15.38], [4.02, 3.53, 15.38], [7.0, 5.06, 15.38], [-6.83, 5.16, 18.45], [1.93, 3.34, 18.45], [-4.03, 6.97, 18.45], [5.95, 3.44, 19.78], [-5.95, 6.87, 19.78], [6.83, 5.15, 21.11], [-1.93, 6.97, 21.11], [4.03, 3.34, 21.11], [2.09, 3.46, 24.25], [-4.03, 6.79, 24.22], [-7.02, 5.26, 24.22], [2.97, 1.73, 25.55], [2.97, 5.16, 25.6], [3.84, 3.43, 26.93], [-4.91, 5.24, 26.86], [1.04, 1.63, 26.88], [-3.86, 3.44, 6.98], [-1.05, 1.62, 6.98], [4.9, 5.25, 6.98], [-2.98, 1.72, 8.31], [-2.98, 5.15, 8.31], [-2.1, 3.43, 9.64], [7.0, 5.25, 9.64], [4.03, 6.78, 9.64], [-0.88, 1.72, 12.72], [-1.05, 5.06, 12.72], [1.92, 3.53, 12.72], [0.0, 0.0, 14.04], [0.0, 3.44, 14.05], [0.88, 1.71, 15.38], [-1.93, 3.53, 15.38], [1.05, 5.06, 15.38], [5.07, 5.16, 18.45], [-4.02, 3.34, 18.45], [-1.05, 1.81, 18.45], [0.0, 3.44, 19.78], [-2.98, 1.72, 19.78], [0.88, 5.15, 21.11], [1.05, 1.82, 21.11], [-1.92, 3.34, 21.11], [-3.85, 3.44, 24.2], [-1.06, 1.6, 24.21], [4.88, 5.25, 24.25], [-2.98, 1.72, 25.55], [-2.98, 5.16, 25.54], [-2.1, 3.44, 26.86], [7.0, 5.28, 26.92], [4.04, 6.78, 26.92], [2.82, 7.31, 40.74], [1.56, 7.85, 40.74], [2.84, 7.33, 37.21], [2.69, 8.68, 37.21], [2.89, 7.33, 33.83], [1.63, 7.87, 33.87], [2.68, 7.37, 30.48], [2.52, 8.72, 30.24], [-2.82, 4.6, 40.74], [-4.07, 5.14, 40.74], [-2.79, 4.61, 37.21], [-2.95, 5.97, 37.21], [-2.75, 4.62, 33.43], [-4.01, 5.16, 33.41], [-2.96, 4.66, 30.02], [-3.11, 6.01, 30.25], [-5.17, 4.33, 40.74], [-6.42, 4.87, 40.74], [-5.14, 4.34, 37.21], [-5.3, 5.7, 37.21], [-5.11, 4.33, 33.39], [-6.37, 4.87, 33.44], [-5.32, 4.37, 30.02], [-5.46, 5.74, 30.05], [1.41, 9.21, 40.74], [0.15, 9.75, 40.74], [1.44, 9.22, 37.21], [-7.65, 5.43, 37.21], [1.47, 9.22, 33.67], [0.22, 9.76, 33.74], [1.27, 9.26, 30.32], [-7.82, 5.46, 30.13], [0.47, 7.04, 40.74], [-0.78, 7.58, 40.74], [0.5, 7.05, 37.21], [0.34, 8.41, 37.21], [0.53, 7.05, 34.01], [-0.72, 7.59, 34.02], [0.33, 7.09, 30.66], [0.18, 8.46, 30.58], [-1.88, 6.77, 40.74], [-3.13, 7.31, 40.74], [-1.85, 6.78, 37.21], [-2.01, 8.14, 37.21], [-1.82, 6.77, 33.9], [-3.08, 7.31, 33.89], [-2.03, 6.81, 30.53], [-2.18, 8.17, 30.7], [-4.23, 6.5, 40.74], [-5.48, 7.04, 40.74], [-4.2, 6.51, 37.21], [4.57, 2.71, 37.21], [-4.16, 6.51, 33.62], [-5.42, 7.06, 33.62], [-4.37, 6.56, 30.25], [4.4, 2.74, 30.53], [-6.58, 6.23, 40.74], [1.09, 1.61, 40.74], [-6.55, 6.24, 37.21], [2.22, 2.44, 37.21], [-6.51, 6.24, 33.45], [1.16, 1.63, 33.47], [-6.72, 6.28, 30.07], [2.06, 2.49, 30.22], [-0.0, 0.8, 40.74], [-1.25, 1.34, 40.74], [0.03, 0.82, 37.21], [-0.13, 2.17, 37.21], [0.06, 0.8, 33.55], [-1.2, 1.35, 33.56], [-0.15, 0.84, 30.15], [-0.3, 2.21, 30.04], [6.58, 5.68, 40.74], [5.32, 6.23, 40.74], [6.6, 5.7, 37.21], [-2.48, 1.9, 37.21], [6.64, 5.7, 33.8], [5.39, 6.24, 33.81], [6.44, 5.74, 30.43], [-2.65, 1.92, 30.15], [-0.94, 8.94, 40.74], [6.73, 4.33, 40.74], [-0.91, 8.95, 37.21], [7.86, 5.16, 37.21], [-0.88, 8.96, 33.97], [6.8, 4.34, 34.0], [-1.07, 9.0, 30.63], [7.69, 5.19, 30.41], [5.64, 3.51, 40.74], [4.38, 4.06, 40.74], [5.66, 3.53, 37.21], [5.51, 4.88, 37.21], [5.7, 3.52, 34.04], [4.44, 4.06, 34.04], [5.5, 3.56, 30.71], [5.35, 4.93, 30.67], [3.29, 3.24, 40.74], [2.03, 3.78, 40.74], [3.31, 3.26, 37.21], [3.16, 4.61, 37.21], [3.35, 3.24, 33.87], [2.1, 3.79, 33.84], [3.14, 3.29, 30.5], [2.99, 4.65, 30.67], [0.94, 2.97, 40.74], [-0.31, 3.51, 40.74], [0.97, 2.99, 37.21], [0.81, 4.34, 37.21], [1.01, 2.99, 33.6], [-0.25, 3.53, 33.54], [0.8, 3.03, 30.17], [0.64, 4.38, 30.38], [-1.41, 2.7, 40.74], [-2.66, 3.24, 40.74], [-1.38, 2.71, 37.21], [-1.54, 4.07, 37.21], [-1.35, 2.71, 33.43], [-2.6, 3.25, 33.39], [-1.55, 2.75, 30.01], [-1.7, 4.12, 30.05], [-3.76, 2.43, 40.74], [-5.01, 2.97, 40.74], [-3.73, 2.44, 37.21], [-3.89, 3.8, 37.21], [-3.7, 2.43, 33.54], [-4.95, 2.97, 33.56], [-3.91, 2.47, 30.15], [-4.06, 3.83, 29.98], [4.23, 5.41, 40.74], [2.97, 5.95, 40.74], [4.25, 5.43, 37.21], [4.1, 6.78, 37.21], [4.29, 5.43, 34.01], [3.04, 5.97, 34.0], [4.09, 5.47, 30.67], [3.94, 6.82, 30.45], [1.88, 5.14, 40.74], [0.62, 5.68, 40.74], [1.91, 5.16, 37.21], [1.75, 6.51, 37.21], [1.94, 5.15, 34.0], [0.69, 5.69, 33.96], [1.73, 5.19, 30.63], [1.59, 6.55, 30.65], [-0.47, 4.87, 40.74], [-1.72, 5.41, 40.74], [-0.44, 4.88, 37.21], [-0.6, 6.24, 37.21], [-0.4, 4.88, 33.73], [-1.66, 5.43, 33.67], [-0.61, 4.92, 30.31], [-0.77, 6.27, 30.55]], "largest_force_eV_per_A": 0.134}, "notes_on_the_results": {"warnings": ["Real CrCl₃ is an antiferromagnet, whose ferromagnetic layers alternate in direction.", "C has few states at its Fermi level, which its faces, strain or doping can therefore move, and it's calculated without spin–orbit coupling. On this k-mesh its slab shows a gap of 0.24 eV, within which that level is unsure, and the standard errors allow half of it."]}, "run_times": ["structure search with the learned potential PET-MAD and D3 (248 atoms): 1,449 s on 16 vCPUs (AMD EPYC).", "r²SCAN+rVV10 potentials and edges of a bulk crystal in our DFT code (8 atoms): 11 s on 16 vCPUs (AMD EPYC).", "HSE06 band edges of a bulk crystal in our DFT code (8 atoms): 15 s on 16 vCPUs (AMD EPYC).", "r²SCAN+rVV10 relaxation of a slab in our DFT code, 5 runs (96 to 248 atoms): 92 to 3,683 s each on 16 vCPUs (Intel Xeon).", "r²SCAN+rVV10 single point of a slab in our DFT code (248 atoms): 703 s on 60 vCPUs (Intel Xeon).", "r²SCAN+rVV10 single point of a slab in our DFT code, 2 runs (96 to 152 atoms): 112 to 124 s each on 16 vCPUs (Intel Xeon)."]}